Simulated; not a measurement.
{"material": "P6₃/mmc AlTi₄N₃(0001) on P-3m1 La₂O₃(0001)", "family": "metals on semiconductors and insulators", "design": {"substrate": "La2O3", "film": "AlTi4N3", "fit": 1}, "method": "One abrupt interface between two stoichiometric slabs in vacuum, at 0 K, with the film strained to the substrate. Indices are on the axes of each space group's standard setting. Each crystal was relaxed beforehand in r²SCAN+rVV10 in VASP. The learned potential PET-MAD ranked its faces and endings, and with D3 chose the arrangement, and but for magnetic metals and some other magnets set the film's thinning and inner displacements and each slab's far face, which DFT holds as they are. r²SCAN+rVV10 in our DFT code (PAW, 480 eV, dipole correction) relaxed up to 6 Å on each side of the interface, and the same atoms of each slab alone, for up to three pairs of endings. The values are those of the pair with the highest work of separation less the cost of its two cuts, which is the potential's less what the bare slabs gain in DFT. Band edges are those of the unstrained bulk crystals in HSE06, plus any spin–orbit shift from r²SCAN in VASP, lined up by the atoms' potentials in each slab's middle, and followed to the interface along any field there.", "check_against_measurements": {"summary": "The barriers were compared with published measurements on 249 pairs, whatever face was measured and with a pair's two barriers related by its measured gap, and were 0.45 eV off for electrons and 0.53 for holes (root mean square), with the largest misses on wide gaps. Their differences between two substrates under one metal beat predicting none, though for electrons only narrowly without the gaps of over 5 eV, but those between two metals on one substrate didn't: they were 0.44 eV off against 0.38, though 70% of those measured at 0.2 eV or more had the right sign. The works were compared with those of 62 pairs, mostly from liquid drops on ceramics or glass and then raised by 28% (the median by which the solid metals' calculated surface energies exceed their liquids' measured surface tensions), and were 0.76 J/m² too high on average, most of all on nitrides, SiC and diamond, and their differences were worse than predicting none (1.04 against 0.54 J/m²). The dipole is unchecked. Where two metals' barriers were calculated to differ by 0.65 eV or more, the measured difference was typically a third of that, so a ranking of metals is the calculation's, and may not hold in real contacts. The 25 electron barriers that were calculated at 0.6 eV or less, with 1.5 eV or more for holes, were 0.5 eV too low on average. About a fifth of the library was added after this comparison: most of its magnets, ordered alloys and semimetals, every crystal of over 24 atoms, and those with Pr, Nd or a noble gas. Eleven electron barriers with those metals, seven of them Cr's, were then 0.77 eV off, or 0.43 without Cr on BN, which was 2.2 eV too low. Three more were stopped unfinished.", "properties": {"electron barrier": {"bar": "missed, with an error in a change of substrate of 0.63 eV, against a bar of 0.40 and 1.31 for predicting no change", "least_change_taken_as_resolved": "0.65 eV"}, "hole barrier": {"bar": "missed, with an error in a change of substrate of 0.80 eV, against a bar of 0.40 and 1.71 for predicting no change", "least_change_taken_as_resolved": "0.8 eV"}}, "failed": {"a barrier's change between two metals on one substrate": "an error of 0.44 eV, against a bar of 0.40 and 0.38 for predicting no change", "work of separation": "an error in a change of 1.04 J/m², against a bar of 0.45 and 0.54 for predicting no change"}}, "known_limit": "Against measurements of liquid metals on crystals with a gap, this method's works of separation did worse than predicting no change. They are those of ideal, clean faces, and can be many times the measured ones, above all on diamond, SiC and nitrides.", "warnings": ["Nothing tests how far the two crystals would react in time, or whether this interface could be grown. Other faces, endings or oxygen contents can give very different values."], "substrate": {"formula": "La2O3", "space_group": "P-3m1", "lattice_lengths_A": [3.924, 3.924, 6.077], "face": "(0001)", "cells_in_the_ending": 1, "outer_planes_before_relaxing": "O, La at 0.7 Å, O at 2.1 Å", "on_the_relaxed_bare_face": "each element's outermost atom lies at a depth of 0.0 Å for O and 0.6 Å for La", "hse06_gap_eV": 5.27, "r2scan_rvv10_gap_without_spin_orbit_coupling_eV": 4.18, "spin_orbit_coupling_included": true, "bare_ionisation_energy_eV": 6.37, "bare_electron_affinity_eV": 1.09}, "film": {"formula": "AlTi4N3", "space_group": "P6_3/mmc", "lattice_lengths_A": [2.978, 2.978, 23.392], "face": "(0001)", "cells_in_the_ending": 1, "outer_planes_before_relaxing": "Ti, N at 1.2 Å, Ti at 2.4 Å", "on_the_relaxed_bare_face": "each element's outermost atom lies at a depth of 0.0 Å for Ti, 1.1 Å for N and 9.4 Å for Al", "note": "The lattice lengths are the unstrained crystal's, and the bare levels the strained film's.", "bare_work_function_eV": 4.89}, "fit": "7 cells of AlTi₄N₃(0001) on 4 of La₂O₃(0001), with [1-540] along [11-20], in 53.3 Å² and 116 atoms; the film is strained by −0.4% and −0.4% in the plane and +0.4% along its normal", "values": {"electron_barrier_eV": 0.86, "hole_barrier_eV": 4.41, "work_of_separation_J_per_m2": 2.05, "shortest_distance_across_A": 2.05, "interface_dipole_eV": 2.94}, "standard_errors": {}, "definitions": {"electron_barrier_eV": "The substrate's conduction edge less the Fermi level.", "hole_barrier_eV": "The Fermi level less the substrate's valence edge.", "work_of_separation_J_per_m2": "The energy to part the interface into two relaxed slabs, with the film still strained.", "shortest_distance_across_A": "The shortest distance between an atom of the substrate and one of the film.", "interface_dipole_eV": "How far joining raises the film's levels against the substrate's, from where a common vacuum level puts them."}, "search": ["the learned potential PET-MAD, with D3's dispersion, relaxed 32 placings of 2 pairs of endings, and has a work of separation of 2.67 J/m² for this one", "La₂O₃ ends, before relaxing and in one cell of its face, in O, La at 0.7 Å, O at 2.1 Å", "AlTi₄N₃ ends, before relaxing and in one cell of its face, in Ti, N at 1.2 Å, Ti at 2.4 Å"], "other_endings": ["in the same DFT with AlTi₄N₃ ending in Al, Ti at 2.2 Å, which ranks 0.86 J/m² behind: electron barrier 1.37 eV, hole barrier 3.90 eV, dipole +1.56 eV and work of separation 1.23 J/m², with a bare work function of 4.02 eV for AlTi₄N₃ and Al–O nearest across (its joined cell's furthest atom, of O, moved 1.16 Å)"], "bonding": "shortest distance across 2.05 Å (Ti–O, the film's atom first); contacts within 1.17 times their covalent radii and 0.7 Å of both atoms' shortest: Ti–O 18.7 per nm² at 2.05–2.39 Å", "structure": {"cell_A": [[7.848, 0.0, 0.0], [-3.924, 6.797, 0.0], [0.0, 0.0, 43.2]], "symbols": "O La O La O O La O La O O La O La O O La O La O O La O La O O La O La O O La O La O O La O La O O La O La O O La O La O O La O La O O La O La O Al Ti N Ti N Ti N Ti Al Ti N Ti N Ti N Ti Al Ti N Ti N Ti N Ti Al Ti N Ti N Ti N Ti Al Ti N Ti N Ti N Ti Al Ti N Ti N Ti N Ti Al Ti N Ti N Ti N Ti", "substrate_atoms": 60, "positions_from_the_learned_potential_A": [[-0.0, 2.26, 7.59], [1.96, 1.13, 8.21], [0.0, 0.01, 9.75], [-0.0, 2.26, 11.24], [1.96, 1.13, 11.92], [-0.0, 2.27, 13.68], [1.96, 1.13, 14.34], [0.0, 0.0, 15.83], [-0.0, 2.27, 17.32], [1.96, 1.13, 17.98], [0.01, 2.27, 19.83], [1.95, 1.13, 20.38], [3.84, 6.76, 22.05], [-0.04, 2.3, 23.31], [1.84, 1.21, 23.95], [-1.96, 5.66, 7.59], [-0.0, 4.53, 8.21], [-1.96, 3.4, 9.75], [-1.96, 5.66, 11.24], [0.0, 4.53, 11.92], [-1.96, 5.66, 13.68], [-0.0, 4.53, 14.34], [-1.96, 3.4, 15.83], [-1.96, 5.66, 17.32], [-0.0, 4.53, 17.98], [-1.96, 5.68, 19.8], [0.0, 4.55, 20.39], [5.87, 3.43, 22.03], [-1.89, 5.7, 23.4], [0.26, 4.52, 24.71], [3.92, 2.26, 7.59], [5.88, 1.13, 8.21], [3.93, 0.01, 9.75], [3.92, 2.26, 11.24], [5.89, 1.13, 11.92], [3.92, 2.27, 13.68], [5.89, 1.13, 14.34], [3.92, -0.0, 15.83], [3.92, 2.27, 17.32], [5.89, 1.13, 17.98], [3.91, 2.24, 19.83], [5.89, 1.12, 20.37], [0.08, 6.74, 22.09], [3.87, 2.15, 23.33], [5.92, 2.03, 24.88], [1.96, 5.66, 7.59], [3.92, 4.53, 8.21], [1.96, 3.4, 9.75], [1.96, 5.66, 11.24], [3.93, 4.53, 11.92], [1.96, 5.66, 13.68], [3.92, 4.53, 14.34], [1.96, 3.4, 15.83], [1.96, 5.66, 17.32], [3.92, 4.53, 17.98], [1.96, 5.66, 19.79], [3.93, 4.53, 20.4], [1.99, 3.5, 22.05], [2.03, 5.63, 23.34], [3.75, 4.05, 24.85], [2.61, 2.64, 35.61], [4.28, 2.32, 33.39], [3.16, 1.02, 32.23], [2.6, 2.64, 31.03], [4.28, 2.31, 29.79], [3.15, 1.02, 28.5], [2.6, 2.64, 27.3], [4.33, 2.35, 26.26], [0.36, 4.58, 35.61], [2.04, 4.26, 33.39], [0.92, 2.97, 32.23], [0.36, 4.58, 31.03], [2.04, 4.26, 29.79], [0.94, 2.93, 28.5], [0.36, 4.57, 27.39], [2.0, 4.26, 26.15], [-0.2, 1.66, 35.61], [1.48, 1.35, 33.39], [0.36, 0.05, 32.23], [-0.2, 1.67, 31.03], [1.48, 1.34, 29.78], [0.36, 0.07, 28.51], [-0.19, 1.68, 27.32], [1.57, 1.22, 25.97], [-1.88, 6.52, 35.61], [-0.2, 6.2, 33.39], [-1.32, 4.91, 32.23], [-1.89, 6.53, 31.03], [-0.2, 6.2, 29.79], [-1.34, 4.9, 28.54], [-1.87, 6.51, 27.34], [-0.17, 6.1, 26.16], [5.41, 3.61, 35.61], [-0.76, 3.29, 33.39], [5.97, 1.99, 32.23], [5.4, 3.61, 31.03], [-0.75, 3.29, 29.79], [5.96, 2.0, 28.56], [5.41, 3.63, 27.36], [-0.74, 3.31, 26.17], [4.85, 0.69, 35.61], [6.53, 0.37, 33.39], [1.48, 5.88, 32.23], [4.84, 0.7, 31.03], [6.53, 0.38, 29.79], [1.48, 5.89, 28.53], [4.84, 0.69, 27.33], [6.52, 0.48, 26.19], [3.17, 5.55, 35.61], [-3.0, 5.23, 33.39], [3.72, 3.94, 32.23], [3.16, 5.55, 31.03], [-3.01, 5.23, 29.79], [3.71, 3.93, 28.55], [3.13, 5.56, 27.34], [4.74, 5.22, 26.23]], "relaxed_positions_A": [[-0.0, 2.26, 7.59], [1.96, 1.13, 8.21], [0.0, 0.01, 9.75], [-0.0, 2.26, 11.24], [1.96, 1.13, 11.92], [0.0, 2.27, 13.68], [1.96, 1.13, 14.34], [0.0, 0.0, 15.83], [0.0, 2.27, 17.32], [1.96, 1.13, 17.98], [0.02, 2.27, 19.78], [1.94, 1.13, 20.44], [3.78, 6.77, 21.95], [-0.03, 2.34, 23.36], [1.85, 1.17, 23.82], [-1.96, 5.66, 7.59], [-0.0, 4.53, 8.21], [-1.96, 3.4, 9.75], [-1.96, 5.66, 11.24], [0.0, 4.53, 11.92], [-1.96, 5.66, 13.68], [0.0, 4.53, 14.34], [-1.96, 3.4, 15.83], [-1.96, 5.66, 17.32], [0.0, 4.53, 17.98], [-1.96, 5.7, 19.76], [0.01, 4.55, 20.43], [5.85, 3.42, 21.95], [-1.95, 5.69, 23.44], [0.21, 4.52, 24.66], [3.92, 2.26, 7.59], [5.88, 1.13, 8.21], [3.93, 0.01, 9.75], [3.92, 2.26, 11.24], [5.89, 1.13, 11.92], [3.92, 2.27, 13.68], [5.89, 1.13, 14.34], [3.92, 0.0, 15.83], [3.92, 2.27, 17.32], [5.89, 1.13, 17.98], [3.89, 2.25, 19.78], [5.89, 1.12, 20.42], [0.14, 6.75, 22.02], [3.85, 2.21, 23.33], [5.91, 1.95, 24.84], [1.96, 5.66, 7.59], [3.92, 4.53, 8.21], [1.96, 3.4, 9.75], [1.96, 5.66, 11.24], [3.93, 4.53, 11.92], [1.96, 5.66, 13.68], [3.92, 4.53, 14.34], [1.96, 3.4, 15.83], [1.96, 5.66, 17.32], [3.92, 4.53, 17.98], [1.95, 5.67, 19.73], [3.92, 4.54, 20.44], [1.97, 3.55, 22.0], [1.99, 5.68, 23.39], [3.81, 4.11, 24.79], [2.63, 2.61, 35.62], [4.31, 2.3, 33.4], [3.19, 1.0, 32.24], [2.62, 2.62, 31.04], [4.3, 2.3, 29.79], [3.18, 1.01, 28.5], [2.62, 2.61, 27.27], [4.38, 2.3, 26.24], [0.39, 4.56, 35.62], [2.07, 4.24, 33.4], [0.94, 2.94, 32.24], [0.38, 4.56, 31.04], [2.06, 4.24, 29.79], [0.94, 2.92, 28.51], [0.39, 4.56, 27.37], [2.05, 4.25, 26.16], [-0.17, 1.64, 35.62], [1.51, 1.32, 33.4], [0.38, 0.03, 32.24], [-0.18, 1.65, 31.04], [1.51, 1.32, 29.79], [0.39, 0.05, 28.51], [-0.14, 1.66, 27.3], [1.6, 1.23, 26.01], [-1.85, 6.5, 35.62], [-0.18, 6.18, 33.4], [-1.3, 4.89, 32.24], [-1.86, 6.5, 31.04], [-0.18, 6.18, 29.79], [-1.31, 4.88, 28.54], [-1.85, 6.5, 27.33], [-0.18, 6.07, 26.17], [5.43, 3.59, 35.62], [-0.74, 3.27, 33.4], [5.99, 1.97, 32.24], [5.43, 3.59, 31.04], [-0.73, 3.27, 29.79], [5.98, 1.97, 28.55], [5.44, 3.61, 27.34], [-0.71, 3.28, 26.18], [4.87, 0.67, 35.62], [6.55, 0.35, 33.4], [1.51, 5.86, 32.24], [4.87, 0.68, 31.04], [6.55, 0.36, 29.79], [1.51, 5.87, 28.54], [4.85, 0.65, 27.32], [6.53, 0.45, 26.21], [3.19, 5.53, 35.62], [-2.98, 5.21, 33.4], [3.75, 3.92, 32.24], [3.18, 5.53, 31.04], [-2.99, 5.21, 29.79], [3.73, 3.92, 28.55], [3.15, 5.54, 27.33], [4.77, 5.2, 26.24]], "largest_force_eV_per_A": 0.078}, "run_times": ["structure search with the learned potential PET-MAD and D3 (116 atoms): 136 s on 16 vCPUs (Intel Xeon).", "r²SCAN+rVV10 potentials and edges of a bulk crystal in our DFT code (5 atoms): 6 s on 16 vCPUs (AMD EPYC).", "HSE06 band edges of a bulk crystal in our DFT code (5 atoms): 7 s on 16 vCPUs (AMD EPYC).", "r²SCAN+rVV10 relaxation of a slab in our DFT code, 5 runs (56 to 116 atoms): 39 to 1,002 s each on 16 vCPUs (AMD EPYC, Intel Xeon).", "r²SCAN+rVV10 single point of a slab in our DFT code, 5 runs (56 to 116 atoms): 40 to 452 s each on 16 vCPUs (AMD EPYC, Intel Xeon)."]}